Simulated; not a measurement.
{"film": "amorphous In–Ga–Zn oxide (In:Ga:Zn = 1:3:2)", "defect": "one added F", "series": "Added F atoms in amorphous In–Ga–Zn oxide (In:Ga:Zn = 1:3:2), from site to site", "method": "Plane-wave PAW DFT in our DFT code, at the one k-point (¼, ¼, ¼) and at the film's own fixed lattice. r²SCAN found the structures, with the middle of a smooth cutoff at 330 eV in the searches and then at 540 eV. HSE06, DD-PBE0 and HISS are single points at those structures, at 510 eV. DD-PBE0 has 1/ε∞ = 0.294 of exact exchange, by the film's calculated ε∞, and HISS is a double range-separated hybrid. An even number of electrons was relaxed without spin, and then tested for a lower magnetic state in r²SCAN, but not in the hybrids. \"HSE06, relaxed\" is no single point, but has each structure converged again in HSE06. At each charge DFT relaxed starting structures about the site. Where a first round of those gave a form of the wanted sort, with an even number of electrons, a learned potential proposed more. The lowest form of that sort was taken, which needn't be the lowest in the cell. Where hops were searched, it then settled, step by step, into any lower minimum that it reaches with its charge kept, either over less than 0.2 eV or, if that minimum is no hop away, by a way no higher than its lowest hop. The film wasn't annealed about it. Only the ion F⁻ was searched, between the film's atoms or in the place of an O that it pushes out. The first starts lay within about 3.5 Å of the chosen O, and were followed wherever they relaxed to. A hop moves the defect by over 1.5 Å, or changes which anions are bonded to each other. It keeps its charge all the way, and in r²SCAN has a barrier back of at least 0.15 eV. Ways on which the charge leaves for a band weren't aimed at, and don't count. A move of under 2.5 Å counts only if the ion both loses a metal and gains one. Changing places with an O was hardly searched. A hop may only cross the void that it's in, and leaving that can take several times as much, so the lowest doesn't show how mobile it is. A hop's barrier is r²SCAN's highest saddle over the start, with no zero-point energy or correction for images. Where it has several, those within 0.1 eV of that one were tested too, and some lower ones, as where its prefactor is large. Its rate adds the waiting time over any of them that lengthens the wait by a quarter or more in some method. An untested one may still be the slowest. A rate is along that one way, and counts no time in any minimum but the start. A hop's end may fall further. A single hop may be undone, so these aren't the activation energies of diffusion. Climbing-image nudged elastic bands (NEBs) ran towards the likeliest neighbouring minima. A saddle was sought at each hump, and any that converged was relaxed down both sides, until saddles, or NEBs with no hump, joined the two ends, or a few rounds had run. The lowest hops found are given, with each sort of end in turn. Rates are from harmonic transition-state theory with quantum modes and no thermal expansion, times Skodje and Truhlar's tunnelling factor for a parabolic barrier. A prefactor is one saddle's rate divided by exp(−barrier/kT), so it includes the zero-point energy, which the barrier leaves out. Every method's rate has r²SCAN's prefactor, in which any other mode within 15 cm⁻¹ of zero counts as 15. The modes are the whole cell's, at the lower cutoff. Structures and charges are r²SCAN's. A way that was still unjoined after a few rounds of NEBs was dropped, unless those put it under every joined hop, in which case more were run. In, Ga and Zn count as bonded to O, F or N within 2.65, 2.35 and 2.5 Å, and to Cl within 0.35 more. Two anions are bonded within 2.1 Å, or 2.3 with Cl. A metal's count of O leaves out an added O₂. Its bond to O is broken or made if it passes that length by 0.15 Å on both sides.", "film's_making": "The film is modelled by 8 cubic, periodic and stoichiometric cells of 168 atoms, with no surface and no hydrogen of their own. A learned potential cooled each from a melt, at 10 K/ps from 1,900 to 700 K, at no pressure. r²SCAN relaxed the cells to zero pressure, though a cube keeps a shear stress of about 1 GPa, and aged them: it put a vacancy (neutral, and +2) or a proton at each O, or a hydride beside each metal atom, relaxed, undid that and relaxed again, and kept any form that was over 0.04 eV lower with no O–O or metal–metal bond. A wider search can still find lower ones. A sputtered or ALD film isn't made so, and its structure may differ.", "known_errors": "At 14 sites of seven such defects in two compositions, r²SCAN's search was repeated with about twice the starts and paths. Two, of F and Cl in an O's place, found lower starts and hadn't ended. Of the others' 14 lowest barriers, eight stayed within 0.05 eV, and six fell, by 3 to 23%, so a lower hop is often missed. Converged again in cells four times as large, in r²SCAN at the lower cutoff, 13 barriers moved by 0.06 eV (root mean square; 4% of their mean), and one of them by about 20%. Another, which moves 26 atoms, didn't converge there. At the same structures, 94 r²SCAN barriers, none of them O₂'s, differed in VASP by 0.05 eV (root mean square; 4% of their mean), and the oxide ion's by 9%. Against the RPA at the same structures, 131 barriers of F, Cl, N₂ and the oxide ion differed by 8% in r²SCAN, 4% in HSE06, 5% in DD-PBE0 and 14% in HISS (root mean squares, over their mean of 1.3 eV). These defects' prefactors weren't tested, and nor was the harmonic approximation.", "lab_check": "We know of no measured barrier or rate that is surely this defect's, so these values are unchecked.", "cell": {"atoms": "In12 Ga36 Zn24 O96", "side_Å": 12.89, "film's_density_g/cm³": 5.48}, "site": "cell 5, site 123, an O that was chosen at random, apart from its cell's others", "charges": [{"charge": "−1", "start": {"it_is": "a fluoride ion", "its_anions": [{"atom": "F", "its_metals_(and_how_many_O_each_has)": "Ga at 1.87 Å (5 O), Zn at 2.27 Å (4 O)", "Bader_charge_e": -0.79}]}, "search": "21 relaxations at neighbouring places, 21 NEBs and 23 saddles, some of which may be the same", "hops": [{"hop": "F moves to another place", "its_move_Å": 3.22, "its_metals": {"kept": "none", "lost": "GaZn", "gained": "Zn2"}, "saddles_on_the_way": 1, "film's_change": {"furthest_move": "F by 3.22 Å", "move_over_0.5_Å": "1 F and 1 O", "bonds_broken": "1 Ga–O and 1 Zn–O", "bonds_made": "1 Ga–O"}, "saddle": {"its_unstable_mode_moves_most": "F", "its_anions": [{"atom": "F", "its_metals_(and_how_many_O_each_has)": "Ga at 2.02 Å (4 O), Zn at 2.13 Å (4 O)", "Bader_charge_e": -0.81}], "atoms_within_3.5_Å_of_the_moving_F_xyz": "F 0.00 0.00 0.00; Ga -2.01 -0.05 -0.13; Zn 2.01 0.56 -0.44; O -1.64 1.42 -1.20; O -1.67 -1.73 0.62; O 2.05 -1.45 -0.29; Zn 0.65 -1.68 -1.97; O 1.29 1.02 -2.17; Ga -0.49 1.04 -2.57; O 1.81 1.74 1.34; Ga 1.31 -2.23 1.21; O 0.92 -1.00 2.52; O -2.97 0.32 1.44; Zn -1.33 3.04 -0.18; O -0.69 -0.73 -3.17; Ga 2.10 0.40 2.69", "imaginary_wavenumber_cm⁻¹": 70}, "end": {"it_is": "a fluoride ion", "its_anions": [{"atom": "F", "its_metals_(and_how_many_O_each_has)": "Zn at 1.98 Å (3 O), Zn at 2.12 Å (4 O)", "Bader_charge_e": -0.8}]}, "end_over_the_start_eV": {"r²SCAN": 0.68, "HSE06": 0.7, "DD-PBE0": 0.7, "HISS": 0.71, "HSE06, relaxed": 0.7}, "barrier_eV": {"r²SCAN": 0.89, "HSE06": 0.94, "DD-PBE0": 0.96, "HISS": 1.01, "HSE06, relaxed": 0.94}, "barrier's_range_across_methods": {"eV": 0.12, "percent_of_their_mean": 12}, "zero-point_change_eV": -0.02, "rates": {"100 °C": {"prefactor_THz": 3.5, "log10_of_the_rate_per_second": {"r²SCAN": 0.6, "HSE06": -0.2, "DD-PBE0": -0.4, "HISS": -1.0, "HSE06, relaxed": -0.1}, "range_in_decades": 1.6}, "250 °C": {"prefactor_THz": 3.3, "log10_of_the_rate_per_second": {"r²SCAN": 4.0, "HSE06": 3.5, "DD-PBE0": 3.3, "HISS": 2.8, "HSE06, relaxed": 3.5}, "range_in_decades": 1.1}, "400 °C": {"prefactor_THz": 3.3, "log10_of_the_rate_per_second": {"r²SCAN": 5.9, "HSE06": 5.5, "DD-PBE0": 5.3, "HISS": 5.0, "HSE06, relaxed": 5.5}, "range_in_decades": 0.9}}}, {"hop": "F moves to another place", "its_move_Å": 3.43, "its_metals": {"kept": "none", "lost": "GaZn", "gained": "InZn"}, "saddles_on_the_way": 1, "film's_change": {"furthest_move": "F by 3.43 Å", "move_over_0.5_Å": "1 F and 1 O", "bonds_broken": "1 In–O and 1 Ga–O", "bonds_made": "2 Zn–O"}, "saddle": {"its_unstable_mode_moves_most": "F", "its_anions": [{"atom": "F", "its_metals_(and_how_many_O_each_has)": "In at 2.17 Å (5 O)", "Bader_charge_e": -0.81}], "atoms_within_3.5_Å_of_the_moving_F_xyz": "F 0.00 0.00 0.00; In 1.28 0.39 1.71; Ga 0.28 -2.36 0.05; O 1.36 -1.71 1.38; O 2.55 0.55 0.06; O 1.06 -1.81 -1.59; Ga 2.23 -0.41 -1.41; O -0.94 2.41 -0.84; O -1.54 -2.28 -0.12; O -0.38 1.80 2.08; Ga 0.64 2.16 -1.74; Zn -2.18 -1.83 1.66; Ga -1.66 2.77 0.84; O 1.80 0.96 -2.67", "imaginary_wavenumber_cm⁻¹": 116}, "end": {"it_is": "a fluoride ion", "its_anions": [{"atom": "F", "its_metals_(and_how_many_O_each_has)": "Zn at 2.10 Å (4 O), In at 2.18 Å (5 O)", "Bader_charge_e": -0.8}]}, "end_over_the_start_eV": {"r²SCAN": 0.24, "HSE06": 0.29, "DD-PBE0": 0.29, "HISS": 0.31, "HSE06, relaxed": 0.29}, "barrier_eV": {"r²SCAN": 0.96, "HSE06": 0.99, "DD-PBE0": 0.99, "HISS": 0.98, "HSE06, relaxed": 0.99}, "barrier's_range_across_methods": {"eV": 0.03, "percent_of_their_mean": 3}, "zero-point_change_eV": -0.01, "rates": {"100 °C": {"prefactor_THz": 26.0, "log10_of_the_rate_per_second": {"r²SCAN": 0.4, "HSE06": 0.0, "DD-PBE0": 0.0, "HISS": 0.2, "HSE06, relaxed": 0.0}, "range_in_decades": 0.4}, "250 °C": {"prefactor_THz": 27.0, "log10_of_the_rate_per_second": {"r²SCAN": 4.2, "HSE06": 3.9, "DD-PBE0": 3.9, "HISS": 4.0, "HSE06, relaxed": 3.9}, "range_in_decades": 0.3}, "400 °C": {"prefactor_THz": 28.0, "log10_of_the_rate_per_second": {"r²SCAN": 6.2, "HSE06": 6.0, "DD-PBE0": 6.0, "HISS": 6.1, "HSE06, relaxed": 6.0}, "range_in_decades": 0.2}}}], "barriers_of_the_other_hops_that_were_found,_in_r²SCAN_at_the_lower_cutoff_eV": [1.04, 1.12, 1.12, 1.25, 1.3]}], "note_on_the_runs": "A run of rough relaxations has up to four, with the time of all and the steps of the longest.", "run_times": ["rough r²SCAN relaxations of a search, in our DFT code, 6 runs (169 atoms): 130 to 758 s each on 4 vCPUs (AMD EPYC).", "rough r²SCAN bands, with their saddles and descents, in our DFT code, 21 runs (169 atoms): 294 to 4,312 s each on 4 vCPUs (AMD EPYC, AMD EPYC 9755, Intel Xeon).", "r²SCAN saddle search and single point, in our DFT code, 2 runs (169 atoms): 356 to 367 s each on 8 vCPUs (AMD EPYC 9755).", "single points in HSE06, DD-PBE0, HISS, with the search for lower states, in our DFT code, 4 runs (169 atoms): 39 to 103 s each on one H100.", "HSE06 saddle search and single point, in our DFT code, 2 runs (169 atoms): 30 to 44 s each on one H100.", "r²SCAN relaxation and single point, in our DFT code, 2 runs (169 atoms): 225 to 241 s each on 8 vCPUs (AMD EPYC 9755).", "HSE06 relaxation and single point, in our DFT code, 2 runs (169 atoms): 26 to 34 s each on one H100.", "the whole cell's rough r²SCAN force constants, by finite differences, in our DFT code, 3 runs (169 atoms): 211 to 229 s each on one H100."]}